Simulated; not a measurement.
{"material": "amorphous Si₇₅Sr₁₉Ti₆ oxide", "family": "silicate, aluminate and oxynitride glasses", "design": {"Al": 0, "Mg": 0, "Sr": 19, "La": 0, "Y": 0, "Sc": 0, "Ta": 0, "Ti": 6, "nitrogen": 0}, "nominal_atomic_percent": {"Si": 26.69, "Sr": 6.76, "Ti": 2.13, "O": 64.41}, "method": "One small cell of this glass, which a learned potential quenched from the melt. r²SCAN in the DFT code relaxed the atoms without spin, in a cell whose volume the potential had set, and HSE06 was run on the result. A gap lies between a cell's highest filled and lowest empty levels at Γ, so tail and defect states count. The formation energy is from the elements' crystals and O₂ and N₂ molecules, with no correction. The quench is many orders of magnitude faster than any real melt's, and the glass has no hydrogen or pores, so a deposited film may be denser or lighter. This composition may crystallise or unmix when it is really melted.", "check_against_measurements": "None of these values has been checked against measurements.", "atoms_in_the_cell": {"O": 51, "Si": 21, "Sr": 5, "Ti": 2}, "shows_crystalline_order": false, "formation_energy_ev_per_atom": -3.006, "r2scan_gap_ev": 2.909, "hse06_gap_ev": 4.254, "relaxation": {"converged": true, "steps": 11, "energy_change_ev": -0.187, "largest_force_left_ev_per_angstrom": 0.046}, "structure_from_the_learned_potential": {"cubic_cell_side_angstrom": 10.597, "positions_angstrom": {"O": [[3.331, 5.902, 8.751], [2.415, 10.424, 1.606], [9.12, 6.25, 7.682], [9.593, 7.9, 10.51], [1.195, 3.737, 3.124], [2.773, 3.676, 7.308], [9.309, 4.665, 3.391], [8.595, 6.592, 5.13], [3.681, 4.747, 3.647], [6.522, 2.033, 4.275], [7.99, 0.19, 10.447], [7.265, 10.2, 7.069], [1.158, 8.444, 2.602], [9.883, 4.429, 5.927], [2.744, 8.597, 6.222], [5.102, 3.229, 6.143], [8.965, 10.559, 4.972], [3.333, 2.567, 2.187], [10.017, 3.664, 1.008], [2.854, 2.582, 4.85], [9.356, 9.733, 2.376], [7.306, 4.357, 5.108], [6.921, 7.618, 6.966], [6.486, 0.638, 2.046], [0.326, 5.951, 1.853], [3.635, 1.23, 7.09], [8.793, 1.607, 2.975], [0.654, 0.275, 3.631], [2.846, 6.684, 1.467], [2.371, 1.659, 10.405], [4.527, 7.731, 10.432], [5.09, 9.199, 8.203], [3.424, 5.818, 6.085], [1.108, 5.767, 7.316], [7.238, 3.548, 9.954], [2.863, 9.762, 9.658], [6.744, 3.236, 1.947], [3.14, 9.79, 3.929], [4.871, 2.635, 0.059], [1.776, 6.413, 3.975], [0.341, 10.495, 10.502], [9.322, 8.668, 6.663], [10.151, 4.103, 8.641], [7.16, 8.784, 1.136], [5.395, 5.176, 0.602], [4.18, 7.384, 4.187], [7.428, 2.294, 6.856], [5.311, 10.297, 10.484], [2.812, 4.251, 0.209], [5.28, 9.252, 5.565], [9.88, 0.485, 7.5]], "Si": [[4.422, 9.148, 9.7], [6.656, 2.942, 5.64], [6.709, 10.269, 0.76], [6.114, 9.034, 6.941], [6.121, 3.668, 0.485], [8.488, 7.297, 6.599], [8.873, 10.264, 6.581], [2.653, 5.296, 7.407], [7.173, 1.905, 2.81], [1.941, 0.102, 0.106], [1.525, 6.878, 2.416], [8.776, 4.98, 4.864], [1.81, 9.883, 3.0], [2.746, 3.392, 3.45], [3.304, 2.765, 0.572], [3.783, 8.793, 5.064], [10.522, 4.391, 2.322], [3.252, 6.061, 4.521], [9.59, 0.26, 3.512], [10.253, 5.049, 7.386], [3.586, 2.631, 6.327]], "Sr": [[9.519, 2.057, 9.603], [9.075, 5.521, 10.283], [5.854, 1.533, 8.426], [1.692, 10.339, 7.299], [5.615, 7.243, 2.085]], "Ti": [[3.689, 5.861, 10.544], [9.314, 9.451, 0.551]]}}, "structure_relaxed_by_dft": {"cubic_cell_side_angstrom": 10.597, "positions_angstrom": {"O": [[3.28, 5.889, 8.783], [2.503, 10.443, 1.622], [9.105, 6.277, 7.623], [9.545, 7.938, 10.552], [1.179, 3.758, 3.089], [2.795, 3.653, 7.36], [9.28, 4.653, 3.352], [8.583, 6.574, 5.071], [3.639, 4.771, 3.683], [6.575, 1.999, 4.281], [8.087, 0.009, 10.523], [7.25, 10.21, 7.018], [1.167, 8.464, 2.501], [9.846, 4.413, 5.911], [2.712, 8.589, 6.283], [5.079, 3.169, 6.114], [8.998, 0.054, 4.958], [3.342, 2.576, 2.237], [9.997, 3.694, 0.969], [2.773, 2.611, 4.875], [9.334, 9.734, 2.362], [7.285, 4.341, 5.085], [6.913, 7.622, 6.868], [6.534, 0.715, 1.976], [0.321, 5.962, 1.84], [3.573, 1.208, 7.065], [8.83, 1.64, 2.928], [0.659, 0.282, 3.565], [2.865, 6.663, 1.506], [2.479, 1.677, 10.415], [4.551, 7.709, 10.416], [5.125, 9.147, 8.181], [3.375, 5.799, 6.12], [1.077, 5.719, 7.311], [7.249, 3.522, 9.96], [2.989, 9.79, 9.662], [6.79, 3.299, 1.976], [3.088, 9.751, 3.968], [4.908, 2.639, 0.114], [1.74, 6.461, 3.989], [0.513, 10.484, 10.417], [9.305, 8.683, 6.561], [10.075, 4.116, 8.625], [6.906, 8.714, 1.375], [5.42, 5.172, 0.584], [4.15, 7.375, 4.265], [7.4, 2.336, 6.89], [5.44, 10.295, 10.424], [2.862, 4.268, 0.254], [5.235, 9.287, 5.565], [9.837, 0.466, 7.519]], "Si": [[4.532, 9.135, 9.699], [6.649, 2.926, 5.636], [6.762, 10.184, 0.834], [6.116, 9.039, 6.898], [6.158, 3.667, 0.506], [8.48, 7.305, 6.522], [8.86, 10.283, 6.546], [2.616, 5.263, 7.44], [7.207, 1.936, 2.802], [2.091, 0.123, 0.107], [1.521, 6.882, 2.417], [8.758, 4.957, 4.837], [1.821, 9.884, 2.978], [2.71, 3.414, 3.473], [3.354, 2.787, 0.627], [3.737, 8.792, 5.124], [10.502, 4.395, 2.287], [3.198, 6.071, 4.567], [9.591, 0.279, 3.473], [10.202, 5.04, 7.364], [3.553, 2.615, 6.321]], "Sr": [[9.392, 2.082, 9.505], [9.045, 5.555, 10.265], [5.761, 1.572, 8.394], [1.643, 10.312, 7.388], [5.558, 7.131, 2.229]], "Ti": [[3.705, 5.887, 10.559], [9.553, 9.511, 0.535]]}}, "run_times": ["a learned potential's quench at 7 K/ps in LAMMPS, 4 melts to a run, 4 runs (399 to 402 atoms): 3,385 to 3,914 s each on 4 vCPUs (AMD EPYC).", "a learned potential's quench of 6 small cells in LAMMPS (79 atoms): 264 s on 4 vCPUs (AMD EPYC).", "r²SCAN relaxation, 6 runs (79 to 81 atoms): 48 to 119 s each on 16 vCPUs (Intel Xeon).", "r²SCAN single point, 6 runs (79 to 81 atoms): 8 to 14 s each on 16 vCPUs (Intel Xeon).", "HSE06 single point, 6 runs (79 to 81 atoms): 15 to 27 s each on 16 vCPUs (Intel Xeon)."]}